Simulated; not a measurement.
{"property": "how strain changes a point defect's energies", "host": "wurtzite AlN", "formula": "AlN", "defect": "Be on a site of Al paired with Li on a site of Al", "symbol": "Be_Al–Li_Al", "method": "Plane-wave PAW DFT, in a supercell of 300 sites with one k-point at Γ, Gaussian smearing of 0.01 eV and no symmetry, at 0 K and without vibrations, dispersion or spin–orbit coupling. Each charge starts from its own lowest site, structure and spin, which a search of many sites, rebonded shapes and random moves had found in r²SCAN and HSE06, without strain and with an older build. HSE06 relaxed the atoms to 0.005 eV/Å without strain, and to 0.01 at each strain of the series. DD-r²SCAN and r²SCAN each moved the atoms again, without strain. Each method has its own lattice and elastic constants, and its cutoff's middle is 510 eV in HSE06, 570 eV in DD-r²SCAN and 570 eV in r²SCAN. DD-r²SCAN is a dielectric-dependent global hybrid on r²SCAN, whose 23.6% of exact exchange is the inverse of r²SCAN's optical permittivity. G₀W₀ gives only the slope of the host's gap, on r²SCAN's orbitals and lattice and among 6×6×2 k-points, and warned that its gap or screening isn't converged. Each relaxed cell was searched for lower electronic states, with an open shell's net spin held. A strained one starts from the unstrained structure and magnetic order, so another form may come lower under strain. Dipoles come from the stress less the perfect supercell's, averaged over the defect's own symmetry. Charged formation energies have Kumagai and Oba's correction, with r²SCAN's static permittivity and its slope in the strain. Their dipoles take the band edge's own slope, in place of the program's estimated offset.", "known_error": "Against measurements, and as a share of their mean size, HSE06 missed the volumes of 12 dopants in Si, Ge, GaAs and diamond by 20% on average, the pressure shifts of 16 levels in Si, Ge, GaAs and InP by 19%, and the traceless dipoles of 6 defects in Si and diamond by 26%, with every clear sign right. Most of those levels' shifts are largely the band's own. No other host was checked, and so no oxide or nitride.", "definitions": "Strain and stress are positive in tension. The conventional cell's a lies along x and its b in the plane of x and y, and tensors are listed as xx, yy, zz, yz, xz and xy. The elastic dipole is minus the formation energy's slope in the strain, with the atoms' chemical potentials fixed. The relaxation volume is that energy's slope in the pressure, where 1 Å³ is 6.24 meV/GPa. It's the crystal's change of volume at a fixed number of sites. An atom's listed neighbours are only its nearest, and may leave out bonds that are over about a tenth longer. A charged defect's values depend on where its electrons go, and have the Fermi level tied to the valence band's top unless they name the conduction band. Where a strain splits either edge, dipoles and slopes take its mean, while the series takes the highest valence state and the lowest conduction one. Under biaxial strain the crystal is a film on the named plane with a free face, and under uniaxial stress a bar along the named direction with free sides, both by linear elasticity. Slopes are for the printed orientation under each equivalent plane or direction. The series takes at each sign the one that lowers the energy most, as if the defect could turn. Each charge is oriented and turned by itself, so the difference of two charges' printed slopes needn't be a level's. The values hold only for the printed form and its copies under the host's symmetry. Any form on an unlike site or along an unlike bond (basal instead of along c, or the reverse) wasn't strained, though it can lie close in energy and have slopes of the other sign.", "notes": ["At the charge 0: Another spin lay close in the search, so the spin is uncertain.", "At the charge -2: In the search this pair lay above its separated parts at every Fermi level, so it isn't bound, and would last only while they can't move.", "By the search it can also take the charge -3 and +1, at which it wasn't strained."], "host_crystal": {"space_group": "P6_3mc", "a_b_c_Å": {"HSE06": [3.105, 3.105, 4.968], "DD-r²SCAN": [3.094, 3.094, 4.951], "r²SCAN": [3.107, 3.107, 4.979]}, "volume_per_atom_Å3": {"HSE06": 10.37, "DD-r²SCAN": 10.26, "r²SCAN": 10.41}, "bulk_modulus_GPa": {"HSE06": 212, "DD-r²SCAN": 220, "r²SCAN": 210}, "elastic_constants_in_HSE06_GPa": {"C11": 406, "C12": 140, "C13": 110, "C33": 381, "C44": 123, "C66": 133}, "band_gap_eV": {"HSE06": 5.62, "DD-r²SCAN": 6.79, "r²SCAN": 4.91}, "gap_under_pressure_meV_per_GPa": {"HSE06": 43.7, "DD-r²SCAN": 43.8, "r²SCAN": 42.1, "G₀W₀": 47.5}, "dipole_to_add_per_unit_charge_for_the_conduction_band_in_HSE06_eV": [12.2, 12.2, 4.4, 0.0, 0.0, 0.0]}, "states": [{"charge": 0, "net_spin_μB": 3, "structure_in_HSE06": {"point_group_within_0.04_Å": "1", "in_words": "One Be has 4 N at 1.79 to 1.82 Å, and lies on a site of Al, which in the perfect crystal has 4 neighbours at a mean 1.89 Å. One Li has 4 N at 1.97 to 2.21 Å, and lies 0.17 Å from a site of Al, which in the perfect crystal has 4 neighbours at a mean 1.89 Å. The host's other largest moves are N by 0.31 Å. The largest moments, in μB, are 0.68 on N, 0.66 on N, 0.63 on N and 0.16 on N.", "nearest_atoms_Å": ["Be 0.80 -1.30 0.10", "Li -0.80 1.30 -0.10", "N 0.74 -1.29 1.89", "N -0.73 -0.67 -0.59", "N 2.24 -0.42 -0.53", "N 0.72 -3.01 -0.54", "N -2.42 2.33 -0.54", "N 0.91 2.42 -0.62", "N -0.83 1.41 2.11"]}, "Bader_charges_and_volumes_in_HSE06": "Be +1.72 e and 1.7 Å³; Li +0.88 e and 3.2 Å³; the perfect host's Al +2.48 e and 3.7 Å³; the perfect host's N -2.48 e and 17.0 Å³", "elastic_dipole_eV": {"HSE06": [0.0, 1.2, -0.1, 1.0, -0.7, 0.4], "DD-r²SCAN": [0.7, 1.5, 0.5, 0.8, -0.6, 0.1], "r²SCAN": [-0.6, 0.9, -1.0, 1.0, -0.4, 0.4]}, "relaxation_volume_Å3": {"HSE06": 0.2, "DD-r²SCAN": 0.6, "r²SCAN": -0.2}, "slopes_of_the_formation_energy": {"meV_per_%_of_biaxial_strain": {"(0 0 1)": {"HSE06": -12, "DD-r²SCAN": -19, "r²SCAN": -9}}, "meV_per_%_of_strain_under_uniaxial_stress": {"[1 0 0]": {"HSE06": 3, "DD-r²SCAN": -2, "r²SCAN": 7}, "[1 1 0]": {"HSE06": -12, "DD-r²SCAN": -11, "r²SCAN": -13}, "[0 1 0]": {"HSE06": -4, "DD-r²SCAN": -8, "r²SCAN": -3}}}}, {"charge": -1, "net_spin_μB": 2, "structure_in_HSE06": {"point_group_within_0.04_Å": "1", "in_words": "One Li has 2 N at 1.90 to 1.93 Å and 1 N at 2.17 Å, and lies 0.19 Å from a site of Al, which in the perfect crystal has 4 neighbours at a mean 1.89 Å. One Be has 4 N at 1.78 to 1.83 Å, and lies on a site of Al, which in the perfect crystal has 4 neighbours at a mean 1.89 Å. The host's other largest moves are N by 0.31 Å. The largest moments, in μB, are 0.69 on N and 0.64 on N.", "nearest_atoms_Å": ["Be 0.79 -1.38 0.12", "Li -0.79 1.38 -0.12", "N 1.02 0.25 -0.56", "N -0.69 -2.19 -0.49", "N 0.81 -1.33 1.92", "N 2.32 -2.18 -0.50", "N -2.38 0.42 -0.53", "N -0.72 3.27 -0.52", "N -0.74 1.38 2.17"]}, "Bader_charges_and_volumes_in_HSE06": "Li +0.87 e and 3.0 Å³; Be +1.72 e and 1.7 Å³", "elastic_dipole_eV": {"HSE06": [4.1, 5.1, -8.0, 0.5, -1.0, 1.0], "DD-r²SCAN": [4.4, 5.6, -7.8, 0.4, -0.9, 0.9], "r²SCAN": [3.7, 4.8, -9.1, 0.5, -1.1, 1.2]}, "relaxation_volume_Å3": {"HSE06": -0.1, "DD-r²SCAN": 0.1, "r²SCAN": -0.6}, "relaxation_volume_with_the_Fermi_level_at_the_conduction_band_Å3": {"HSE06": -7.1, "DD-r²SCAN": -6.9, "r²SCAN": -7.3}, "slopes_of_the_formation_energy": {"meV_per_%_of_biaxial_strain": {"(0 0 1)": {"HSE06": -138, "DD-r²SCAN": -144, "r²SCAN": -135}}, "meV_per_%_of_strain_under_uniaxial_stress": {"[1 0 0]": {"HSE06": -42, "DD-r²SCAN": -43, "r²SCAN": -41}, "[1 1 0]": {"HSE06": -63, "DD-r²SCAN": -66, "r²SCAN": -65}, "[0 1 0]": {"HSE06": -41, "DD-r²SCAN": -44, "r²SCAN": -38}}}}, {"charge": -2, "net_spin_μB": 1, "structure_in_HSE06": {"point_group_within_0.04_Å": "1", "in_words": "One Li has 3 N at 1.95 to 1.99 Å and 1 N at 2.33 Å, and lies 0.15 Å from a site of Al, which in the perfect crystal has 4 neighbours at a mean 1.89 Å. One Be has 4 N at 1.77 to 1.84 Å, and lies on a site of Al, which in the perfect crystal has 4 neighbours at a mean 1.89 Å. The host's other largest moves are N by 0.32 Å. The largest moments, in μB, are 0.70 on N.", "nearest_atoms_Å": ["Be 0.83 -1.40 0.00", "Li -0.83 1.40 0.00", "N 1.05 0.21 -0.68", "N 0.85 -1.35 1.80", "N -0.66 -2.22 -0.62", "N 2.36 -2.22 -0.62", "N -2.36 0.39 -0.68", "N -0.70 3.25 -0.67", "N -0.69 1.34 1.98"]}, "Bader_charges_and_volumes_in_HSE06": "Li +0.87 e and 3.0 Å³; Be +1.72 e and 1.7 Å³", "elastic_dipole_eV": {"HSE06": [7.3, 8.2, -12.0, 0.1, 0.0, 0.3], "DD-r²SCAN": [7.6, 8.8, -12.0, 0.1, 0.0, 0.3], "r²SCAN": [6.9, 7.8, -12.4, 0.1, 0.1, 0.5]}, "relaxation_volume_Å3": {"HSE06": 0.3, "DD-r²SCAN": 0.4, "r²SCAN": 0.0}, "relaxation_volume_with_the_Fermi_level_at_the_conduction_band_Å3": {"HSE06": -13.7, "DD-r²SCAN": -13.6, "r²SCAN": -13.5}, "slopes_of_the_formation_energy": {"meV_per_%_of_biaxial_strain": {"(0 0 1)": {"HSE06": -224, "DD-r²SCAN": -232, "r²SCAN": -216}}, "meV_per_%_of_strain_under_uniaxial_stress": {"[1 0 0]": {"HSE06": -73, "DD-r²SCAN": -75, "r²SCAN": -71}, "[1 1 0]": {"HSE06": -86, "DD-r²SCAN": -89, "r²SCAN": -85}, "[0 1 0]": {"HSE06": -80, "DD-r²SCAN": -83, "r²SCAN": -75}}}}], "levels": [{"transition": "(0/-1)", "above_the_valence_band_eV": {"HSE06": 0.92, "DD-r²SCAN": 1.45, "r²SCAN": 0.53}, "growth_of_its_distance_from_the_valence_band_meV_per_GPa": {"HSE06": -2, "DD-r²SCAN": -3, "r²SCAN": -2}, "growth_of_its_distance_from_the_conduction_band_meV_per_GPa": {"HSE06": 46, "DD-r²SCAN": 47, "r²SCAN": 44}}, {"transition": "(-1/-2)", "above_the_valence_band_eV": {"HSE06": 1.59, "DD-r²SCAN": 2.13, "r²SCAN": 1.17}, "growth_of_its_distance_from_the_valence_band_meV_per_GPa": {"HSE06": 2, "DD-r²SCAN": 2, "r²SCAN": 3}, "growth_of_its_distance_from_the_conduction_band_meV_per_GPa": {"HSE06": 41, "DD-r²SCAN": 42, "r²SCAN": 39}}], "agreement_of_the_methods": "Each of the defect's volumes and slopes has 3 methods. Of the 14 that aren't close to zero, they agree on every sign, and their range is a median 6% of the largest size.", "series_in_HSE06": {"hydrostatic_pressure": {"volume_change_%": [-1.5, 0.0, 1.5], "pressure_GPa": [3.27, 0.0, -3.08], "band_gap_eV": [5.761, 5.623, 5.485], "charge_0": {"change_in_formation_energy_meV": [-2, 0, -12], "mean_distance_from_Be_to_its_4_nearest_N_Å": [1.788, 1.801, 1.815], "mean_distance_from_Li_to_its_3_nearest_N_Å": [2.021, 2.039, 2.056]}, "charge_-1": {"change_in_formation_energy_meV": [-11, 0, -4], "mean_distance_from_Li_to_its_2_nearest_N_Å": [1.905, 1.916, 1.927], "mean_distance_from_Be_to_its_4_nearest_N_Å": [1.79, 1.803, 1.816]}, "charge_-2": {"change_in_formation_energy_meV": [-4, 0, -10], "mean_distance_from_Li_to_its_3_nearest_N_Å": [1.956, 1.971, 1.986], "mean_distance_from_Be_to_its_4_nearest_N_Å": [1.792, 1.805, 1.818]}, "(0/-1)_above_the_valence_band_eV": [0.916, 0.924, 0.932], "(-1/-2)_above_the_valence_band_eV": [1.593, 1.586, 1.58]}, "biaxial_strain_on_(0 0 1)": {"strain_%": [-2.0, -1.0, 0.0, 1.0, 2.0], "stress_GPa": [-10.51, -5.05, 0.0, 4.65, 8.92], "volume_change_per_unit_strain": 1.42, "band_gap_eV": [6.014, 5.84, 5.623, 5.405, 5.189], "rise_of_the_valence_top_beyond_its_mean_slope_meV": [28, -2, 0, -4, -15], "charge_0": {"change_in_formation_energy_meV": [-48, -5, 0, -29, -89], "mean_distance_from_Be_to_its_4_nearest_N_Å": [1.778, 1.79, 1.801, 1.814, 1.826], "mean_distance_from_Li_to_its_3_nearest_N_Å": [1.997, 2.017, 2.039, 2.061, 2.086]}, "charge_-1": {"change_in_formation_energy_meV": [196, 128, 0, -146, -309], "mean_distance_from_Li_to_its_2_nearest_N_Å": [1.887, 1.9, 1.916, 1.931, 1.948], "mean_distance_from_Be_to_its_4_nearest_N_Å": [1.781, 1.792, 1.803, 1.815, 1.827]}, "charge_-2": {"change_in_formation_energy_meV": [332, 214, 0, -231, -475], "mean_distance_from_Li_to_its_3_nearest_N_Å": [1.945, 1.957, 1.971, 1.985, 1.999], "mean_distance_from_Be_to_its_4_nearest_N_Å": [1.783, 1.794, 1.805, 1.817, 1.829]}, "(0/-1)_above_the_valence_band_eV": [1.168, 1.057, 0.924, 0.807, 0.704], "(-1/-2)_above_the_valence_band_eV": [1.722, 1.673, 1.586, 1.502, 1.42]}, "uniaxial_stress_along_[1 0 0]_unless_another_is_named": {"strain_%": [-1.0, 0.0, 1.0], "stress_GPa": [-3.53, 0.0, 3.35], "volume_change_per_unit_strain": 0.51, "band_gap_eV": [5.698, 5.623, 5.544], "charge_0": {"direction": ["[1 0 0]", null, "[1 1 0]"], "change_in_formation_energy_meV": [-11, 0, -19], "mean_distance_from_Be_to_its_4_nearest_N_Å": [1.796, 1.801, 1.806], "mean_distance_from_Li_to_its_3_nearest_N_Å": [2.031, 2.039, 2.048]}, "charge_-1": {"direction": ["[0 1 0]", null, "[1 1 0]"], "change_in_formation_energy_meV": [34, 0, -66], "mean_distance_from_Li_to_its_2_nearest_N_Å": [1.914, 1.916, 1.925], "mean_distance_from_Be_to_its_4_nearest_N_Å": [1.8, 1.803, 1.808]}, "charge_-2": {"direction": ["[1 0 0]", null, "[1 1 0]"], "change_in_formation_energy_meV": [67, 0, -88], "mean_distance_from_Li_to_its_3_nearest_N_Å": [1.967, 1.971, 1.979], "mean_distance_from_Be_to_its_4_nearest_N_Å": [1.8, 1.805, 1.81]}, "(0/-1)_above_the_valence_band_eV": [0.97, 0.924, 0.877], "(-1/-2)_above_the_valence_band_eV": [1.619, 1.586, 1.564]}}, "run_times": ["HSE06 relaxation and search for lower states of the perfect supercell, in the DFT code (300 atoms): 30 s on one H100.", "HSE06 relaxation and search for lower states, in the DFT code, 3 runs (300 atoms): 34 to 44 s each on one H100.", "HSE06 relaxations and searches for lower states under strain of the perfect supercell, in the DFT code, 5 runs (300 atoms): 50 to 97 s each on one H200.", "HSE06 relaxations and searches for lower states under strain, in the DFT code, 3 runs (300 atoms): 199 to 260 s each on one H100.", "DD-r²SCAN relaxation and search for lower states of the perfect supercell, in the DFT code (300 atoms): 43 s on one H200.", "DD-r²SCAN relaxation and search for lower states, in the DFT code, 3 runs (300 atoms): 48 to 64 s each on one H100.", "r²SCAN relaxation and search for lower states of the perfect supercell, in the DFT code (300 atoms): 66 s on 16 vCPUs (AMD EPYC).", "r²SCAN relaxation and search for lower states, in the DFT code, 3 runs (300 atoms): 175 to 495 s each on 16 vCPUs (Intel Xeon 6975P-C)."]}